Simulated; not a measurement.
{"formula": "BaPd2S3", "space_group": "P4_12_12", "property": "elastic stiffness", "method": {"name": "r²SCAN, from the stresses under strains of about 1% with the atoms relaxed, at 0 K", "program": "dft", "known_error": "In our tests of r²SCAN on semiconductors and insulators without moments, the bulk modulus was typically 6% from the measured one (167 crystals), and the shear modulus 4%, mostly too high (57)."}, "notes": ["The constants are the independent ones, in Voigt's notation, with x along a and y in the plane of a and b."], "caution": "Some of these results are doubtful; see the notes after them.", "values": {"bulk_modulus_GPa": null, "shear_modulus_GPa": null, "young_modulus_GPa": null, "poisson_ratio": null, "elastically_stable": false, "elastic_constants_GPa": {"C11": 58.1, "C12": 59.3, "C13": 47.1, "C33": 117, "C44": 8.7, "C66": 4.4}, "density_g_per_cm3": 5.17}, "structure": {"cell": {"a": 6.755, "c": 12.565}, "sites": [["Ba", "4a", 0.1934, 0.1934, 0], ["Pd", "8b", 0.0018, 0.2507, 0.3747], ["S", "4a", 0.749, 0.749, 0], ["S", "8b", 0.1832, 0.2522, 0.7499]], "relaxed_in": "r²SCAN", "starting_structure": "a guess, made by putting other elements into a known structure and scaling its cell"}, "ground_state": {"method": "r²SCAN", "program": "dft", "energy_above_hull_meV_per_atom": 18, "magnetic_order": "none"}, "notes_on_the_results": {"notes": ["The crystal is mechanically unstable, and has no moduli: a strain in the proportions ε₁ = 1, ε₂ = −1 lowers its energy. That strain's stiffness is so near zero that a small error could reverse this.", "The remaining notes are on the crystal's structure and ground state.", "At its size, the gap in r²SCAN is typically 20 to 40% too narrow, by our tests, and can be under half the real one."]}, "run_times": {"this_property": ["r²SCAN relaxation in a fixed cell for the elastic constants, 5 runs (24 atoms, 100 k-points): from 28 s (1 step) to 2.2 min (5 steps) on 16 vCPUs (Intel Xeon), summing to 7.3 min.", "r²SCAN single point for the elastic constants (24 atoms, 100 k-points): 71 s on 4 vCPUs (Intel Xeon).", "Together these used 2.0 vCPU-hours."]}}